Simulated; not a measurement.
{"material": "Im-3m Nb(110) on Pm-3m TlCl(110)", "family": "metals on semiconductors and insulators", "design": {"substrate": "TlCl", "film": "Nb", "fit": 1}, "method": "One abrupt interface between two stoichiometric slabs in vacuum, at 0 K, with the film strained to the substrate. Indices are on the axes of each space group's standard setting. Each crystal was relaxed beforehand in r²SCAN+rVV10 in VASP. The learned potential PET-MAD ranked its faces and endings, and with D3 chose the arrangement, and but for magnetic metals and some other magnets set the film's thinning and inner displacements and each slab's far face, which DFT holds as they are. r²SCAN+rVV10 in our DFT code (PAW, 480 eV, dipole correction) relaxed up to 6 Å on each side of the interface, and the same atoms of each slab alone, for up to three pairs of endings. The values are those of the pair with the highest work of separation less the cost of its two cuts, which is the potential's less what the bare slabs gain in DFT. Band edges are those of the unstrained bulk crystals in HSE06, plus any spin–orbit shift, lined up by the atoms' potentials in each slab's middle, and followed to the interface along any field there. The spin–orbit shifts of TlCl are HSE06's own, on that build. They're how far the whole zone's edges move, against the mean potential, when the coupling is turned on.", "check_against_measurements": {"summary": "The barriers were compared with published measurements on 249 pairs, whatever face was measured and with a pair's two barriers related by its measured gap, and were 0.45 eV off for electrons and 0.53 for holes (root mean square), with the largest misses on wide gaps. Their differences between two substrates under one metal beat predicting none, though for electrons only narrowly without the gaps of over 5 eV, but those between two metals on one substrate didn't: they were 0.44 eV off against 0.38, though 70% of those measured at 0.2 eV or more had the right sign. The works were compared with those of 62 pairs, mostly from liquid drops on ceramics or glass and then raised by 28% (the median by which the solid metals' calculated surface energies exceed their liquids' measured surface tensions), and were 0.76 J/m² too high on average, most of all on nitrides, SiC and diamond, and their differences were worse than predicting none (1.04 against 0.54 J/m²). The dipole is unchecked. Where two metals' barriers were calculated to differ by 0.65 eV or more, the measured difference was typically a third of that, so a ranking of metals is the calculation's, and may not hold in real contacts. The 25 electron barriers that were calculated at 0.6 eV or less, with 1.5 eV or more for holes, were 0.5 eV too low on average. About a fifth of the library was added after this comparison: most of its magnets, ordered alloys and semimetals, every crystal of over 24 atoms, and those with Pr, Nd or a noble gas. Eleven electron barriers with those metals, seven of them Cr's, were then 0.77 eV off, or 0.43 without Cr on BN, which was 2.2 eV too low. Three more were stopped unfinished.", "properties": {"electron barrier": {"bar": "missed, with an error in a change of substrate of 0.63 eV, against a bar of 0.40 and 1.31 for predicting no change", "least_change_taken_as_resolved": "0.65 eV"}, "hole barrier": {"bar": "missed, with an error in a change of substrate of 0.80 eV, against a bar of 0.40 and 1.71 for predicting no change", "least_change_taken_as_resolved": "0.8 eV"}}, "failed": {"a barrier's change between two metals on one substrate": "an error of 0.44 eV, against a bar of 0.40 and 0.38 for predicting no change", "work of separation": "an error in a change of 1.04 J/m², against a bar of 0.45 and 0.54 for predicting no change"}}, "known_limit": "Against measurements of liquid metals on crystals with a gap, this method's works of separation did worse than predicting no change. They are those of ideal, clean faces, and can be many times the measured ones, above all on diamond, SiC and nitrides.", "warnings": ["Nothing tests how far the two crystals would react in time, or whether this interface could be grown. Other faces, endings or oxygen contents can give very different values."], "caution": "Some of these results are doubtful; see the notes after them.", "substrate": {"formula": "TlCl", "space_group": "Pm-3m", "lattice_lengths_A": [3.796, 3.796, 3.796], "face": "(110)", "cells_in_the_ending": 1, "outer_planes_before_relaxing": "TlCl, TlCl at 2.7 Å", "on_the_relaxed_bare_face": "each element's outermost atom lies at a depth of 0.0 Å for Tl and 0.0 Å for Cl", "hse06_gap_eV": 2.22, "r2scan_rvv10_gap_without_spin_orbit_coupling_eV": 2.37, "spin_orbit_coupling_included": true, "bare_ionisation_energy_eV": 6.01, "bare_electron_affinity_eV": 3.79}, "film": {"formula": "Nb", "space_group": "Im-3m", "lattice_lengths_A": [3.294, 3.294, 3.294], "face": "(110)", "cells_in_the_ending": 1, "outer_planes_before_relaxing": "Nb, Nb at 2.3 Å", "note": "The lattice lengths are the unstrained crystal's, and the bare levels the strained film's.", "bare_work_function_eV": 4.7}, "fit": "8 cells of Nb(110) on 3 of TlCl(110), with [001] along [1-11], in 61.1 Å² and 82 atoms; the film is strained by −0.2% and −0.2% in the plane and +0.5% along its normal", "values": {"electron_barrier_eV": 0.33, "hole_barrier_eV": 1.89, "work_of_separation_J_per_m2": 1.59, "shortest_distance_across_A": 2.56, "interface_dipole_eV": 0.58}, "standard_errors": {}, "definitions": {"electron_barrier_eV": "The substrate's conduction edge less the Fermi level.", "hole_barrier_eV": "The Fermi level less the substrate's valence edge.", "work_of_separation_J_per_m2": "The energy to part the interface into two relaxed slabs, with the film still strained.", "shortest_distance_across_A": "The shortest distance between an atom of the substrate and one of the film.", "interface_dipole_eV": "How far joining raises the film's levels against the substrate's, from where a common vacuum level puts them."}, "search": ["the learned potential PET-MAD, with D3's dispersion, relaxed 32 placings, and has a work of separation of 1.48 J/m² for this one", "TlCl ends, before relaxing and in one cell of its face, in TlCl, TlCl at 2.7 Å"], "other_endings": [], "bonding": "shortest distance across 2.56 Å (Nb–Cl, the film's atom first); contacts within 1.17 times their covalent radii and 0.7 Å of both atoms' shortest: Nb–Cl 16.4 per nm² at 2.56–3.03 Å, Nb–Tl 13.1 per nm² at 3.16–3.25 Å", "structure": {"cell_A": [[3.796, 5.369, 0.0], [-7.592, 5.369, 0.0], [0.0, 0.0, 43.2]], "symbols": "Tl Cl Tl Cl Tl Cl Tl Cl Tl Cl Tl Cl Tl Cl Tl Cl Tl Cl Tl Cl Tl Cl Tl Cl Tl Cl Tl Cl Tl Cl Tl Cl Tl Cl Tl Cl Tl Cl Tl Cl Tl Cl Nb Nb Nb Nb Nb Nb Nb Nb Nb Nb Nb Nb Nb Nb Nb Nb Nb Nb Nb Nb Nb Nb Nb Nb Nb Nb Nb Nb Nb Nb Nb Nb Nb Nb Nb Nb Nb Nb Nb Nb", "substrate_atoms": 42, "positions_from_the_learned_potential_A": [[-3.81, 5.37, 7.56], [-1.91, 8.06, 7.63], [-3.79, 8.05, 10.25], [-1.9, 5.37, 10.19], [-3.8, 5.37, 13.0], [-1.9, 8.05, 13.0], [-3.8, 8.05, 15.68], [-1.9, 5.37, 15.68], [-3.8, 5.37, 18.37], [-1.9, 8.05, 18.37], [-3.76, 8.04, 20.88], [-1.88, 5.31, 21.15], [-1.93, 7.74, 23.73], [-3.81, 5.03, 24.54], [3.79, 5.37, 7.56], [1.89, 2.69, 7.63], [0.0, 2.68, 10.25], [-5.7, 5.37, 10.19], [0.0, 0.0, 13.0], [1.9, 2.68, 13.0], [0.0, 2.68, 15.68], [-5.69, 5.37, 15.68], [0.0, 0.0, 18.37], [1.9, 2.68, 18.37], [-0.03, 2.68, 21.17], [-5.69, 5.39, 21.14], [-5.25, 8.11, 23.75], [-7.3, 5.49, 24.51], [-0.01, 5.37, 7.56], [-1.91, 2.69, 7.63], [-3.79, 2.68, 10.25], [1.9, 5.37, 10.19], [0.0, 5.37, 13.0], [-1.9, 2.68, 13.0], [-3.8, 2.68, 15.68], [1.9, 5.37, 15.68], [0.0, 5.37, 18.37], [-1.9, 2.68, 18.37], [-3.83, 2.92, 20.9], [1.9, 5.25, 21.15], [-2.44, 2.0, 23.7], [-0.4, 4.64, 24.51], [-5.74, 6.43, 35.64], [-4.79, 7.77, 33.41], [-5.74, 6.43, 31.05], [-4.79, 7.76, 28.73], [-5.78, 6.43, 26.36], [-1.95, 3.74, 35.64], [-1.0, 5.09, 33.41], [-1.95, 3.75, 31.05], [-1.0, 5.07, 28.66], [-1.95, 3.72, 26.35], [0.9, 3.74, 35.64], [1.85, 5.09, 33.41], [0.9, 3.75, 31.05], [1.84, 5.08, 28.71], [0.99, 3.65, 26.48], [-3.85, 9.11, 35.64], [-6.69, 5.09, 33.41], [-3.84, 9.11, 31.05], [-6.7, 5.09, 28.67], [-3.85, 9.1, 26.37], [-2.9, 6.43, 35.64], [-1.95, 7.77, 33.41], [-2.89, 6.43, 31.05], [-1.95, 7.76, 28.75], [-2.93, 6.49, 26.45], [-0.05, 6.43, 35.64], [-2.9, 2.4, 33.41], [-0.05, 6.43, 31.05], [-2.91, 2.41, 28.72], [-0.08, 6.42, 26.35], [-1.0, 1.06, 35.64], [-0.05, 2.4, 33.41], [-1.0, 1.06, 31.05], [-0.06, 2.4, 28.71], [-1.11, 1.12, 26.48], [-4.79, 3.74, 35.64], [-3.85, 5.09, 33.41], [-4.79, 3.75, 31.05], [-3.85, 5.08, 28.69], [-4.79, 3.66, 26.47]], "relaxed_positions_A": [[-3.81, 5.37, 7.56], [-1.91, 8.06, 7.63], [-3.79, 8.05, 10.25], [-1.9, 5.37, 10.19], [-3.8, 5.37, 13.0], [-1.9, 8.05, 13.0], [-3.8, 8.05, 15.68], [-1.9, 5.37, 15.68], [-3.8, 5.37, 18.37], [-1.9, 8.05, 18.37], [-3.77, 8.07, 20.84], [-1.89, 5.34, 21.09], [-1.93, 7.73, 23.74], [-3.79, 5.0, 24.58], [3.79, 5.37, 7.56], [1.89, 2.69, 7.63], [0.0, 2.68, 10.25], [-5.7, 5.37, 10.19], [0.0, 0.0, 13.0], [1.9, 2.68, 13.0], [0.0, 2.68, 15.68], [-5.69, 5.37, 15.68], [0.0, 0.0, 18.37], [1.9, 2.68, 18.37], [-0.02, 2.73, 21.08], [-5.69, 5.39, 21.06], [-5.28, 8.06, 23.74], [-7.29, 5.44, 24.56], [-0.01, 5.37, 7.56], [-1.91, 2.69, 7.63], [-3.79, 2.68, 10.25], [1.9, 5.37, 10.19], [0.0, 5.37, 13.0], [-1.9, 2.68, 13.0], [-3.8, 2.68, 15.68], [1.9, 5.37, 15.68], [0.0, 5.37, 18.37], [-1.9, 2.68, 18.37], [-3.83, 2.87, 20.86], [1.88, 5.27, 21.18], [-2.39, 2.02, 23.69], [-0.38, 4.66, 24.56], [-5.75, 6.4, 35.67], [-4.8, 7.75, 33.44], [-5.75, 6.4, 31.08], [-4.79, 7.73, 28.79], [-5.75, 6.41, 26.41], [-1.96, 3.72, 35.67], [-1.01, 5.06, 33.44], [-1.95, 3.72, 31.08], [-1.01, 5.06, 28.72], [-1.96, 3.71, 26.4], [0.89, 3.72, 35.67], [1.84, 5.06, 33.44], [0.89, 3.72, 31.08], [1.84, 5.06, 28.75], [0.95, 3.65, 26.51], [-3.85, 9.09, 35.67], [-6.7, 5.06, 33.44], [-3.85, 9.09, 31.08], [-6.7, 5.07, 28.72], [-3.85, 9.05, 26.43], [-2.91, 6.4, 35.67], [-1.96, 7.75, 33.44], [-2.9, 6.4, 31.08], [-1.96, 7.74, 28.8], [-2.93, 6.49, 26.47], [-0.06, 6.4, 35.67], [-2.91, 2.38, 33.44], [-0.06, 6.4, 31.08], [-2.92, 2.39, 28.78], [-0.07, 6.44, 26.42], [-1.01, 1.03, 35.67], [-0.06, 2.38, 33.44], [-1.01, 1.04, 31.08], [-0.06, 2.38, 28.75], [-1.06, 1.1, 26.5], [-4.8, 3.72, 35.67], [-3.85, 5.06, 33.44], [-4.8, 3.72, 31.08], [-3.85, 5.06, 28.74], [-4.8, 3.63, 26.49]], "largest_force_eV_per_A": 0.057}, "notes_on_the_results": {"warnings": ["The joined cell has rearranged, moving an atom of Cl in TlCl by 3.6 Å, and another search could end elsewhere.", "The comparison with measurements had no search of the whole zone, and took every spin–orbit shift from r²SCAN, so it doesn't test how the edges of TlCl are found here."]}, "run_times": ["structure search with the learned potential PET-MAD and D3 (82 atoms): 150 s on 16 vCPUs (AMD EPYC).", "r²SCAN+rVV10 potentials and edges of a bulk crystal in our DFT code (2 atoms): 4 s on 16 vCPUs (AMD EPYC).", "HSE06 band edges of a bulk crystal in our DFT code (2 atoms): 4 s on 16 vCPUs (AMD EPYC).", "r²SCAN+rVV10 relaxation of a slab in our DFT code, 3 runs (40 to 82 atoms): 26 to 158 s each on 16 vCPUs (AMD EPYC, Intel Xeon).", "r²SCAN+rVV10 single point of a slab in our DFT code, 3 runs (40 to 82 atoms): 41 to 373 s each on 16 vCPUs (Intel Xeon).", "HSE06 band edges of TlCl, at listed points and over the zone, in our DFT code (2 atoms): 6 s on 16 vCPUs (AMD EPYC).", "HSE06 band edges of TlCl over the zone, without and with spin–orbit coupling, each started from r²SCAN, in our DFT code (2 atoms): 19 s on 16 vCPUs (Intel Xeon)."]}